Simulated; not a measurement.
{"material": "amorphous Ge₃₅Te₆₅", "family": "chalcogenide glasses", "design": {"Ge": 35, "As": 0, "Sb": 0, "Si": 0, "Ga": 0, "chalcogens": {"Te": 100}}, "nominal_atomic_percent": {"Ge": 35, "Te": 65.0}, "method": "One small cell of this glass, which a learned potential quenched from the melt. r²SCAN-D3 in the DFT code relaxed the atoms without spin, in a cell whose volume the potential had set, and HSE06 was run on the result. A gap lies between a cell's highest filled and lowest empty levels at Γ. The gap without tail states leaves about four orbitals per hundred atoms out of each band. The formation energy is from the elements' crystals, with no correction. The quench is many orders of magnitude faster than any real melt's, and the glass has no hydrogen or pores, so a deposited film may be denser or lighter. This composition may crystallise or unmix when it is really melted. In tests r²SCAN-D3 lowered the potential's resting cells by 20 to 75 meV/atom, so the potential's structures are approximate.", "check_against_measurements": "None of these values has been checked against measurements.", "atoms_in_the_cell": {"Ge": 28, "Te": 52}, "shows_crystalline_order": false, "formation_energy_ev_per_atom": 0.057, "r2scan_gap_ev": 0.405, "r2scan_gap_without_tail_states_ev": 0.812, "hse06_gap_ev": 0.63, "hse06_gap_without_tail_states_ev": 1.121, "relaxation": {"converged": true, "steps": 10, "energy_change_ev": -1.534, "largest_force_left_ev_per_angstrom": 0.051}, "structure_from_the_learned_potential": {"cubic_cell_side_angstrom": 13.941, "positions_angstrom": {"Ge": [[10.375, 13.805, 11.083], [7.622, 7.353, 13.276], [11.542, 3.584, 1.749], [7.719, 5.497, 0.916], [10.711, 0.359, 4.317], [1.696, 7.853, 5.481], [11.388, 11.073, 8.614], [7.024, 4.76, 10.916], [0.861, 2.019, 10.539], [11.241, 6.963, 0.098], [9.823, 13.69, 0.899], [7.465, 12.366, 12.318], [8.266, 2.338, 6.98], [13.266, 6.801, 8.283], [3.01, 0.952, 1.8], [3.407, 9.834, 11.986], [5.688, 2.176, 3.879], [5.425, 3.12, 9.873], [3.805, 13.749, 9.583], [2.303, 10.347, 8.475], [5.877, 2.145, 7.618], [0.89, 2.566, 4.235], [13.749, 6.194, 2.651], [6.602, 8.627, 2.926], [3.083, 11.052, 1.977], [0.488, 8.796, 9.165], [0.14, 12.131, 5.239], [9.254, 5.417, 7.662]], "Te": [[9.944, 5.934, 2.231], [8.515, 8.355, 4.73], [4.331, 7.614, 6.084], [2.147, 3.918, 11.809], [4.968, 10.542, 3.768], [8.841, 10.418, 8.823], [1.864, 1.024, 8.339], [0.587, 11.674, 2.681], [2.954, 8.926, 0.491], [12.607, 9.926, 10.622], [2.472, 11.787, 6.332], [4.503, 3.034, 1.581], [12.656, 4.293, 4.188], [4.486, 3.523, 5.9], [3.602, 12.927, 0.19], [5.441, 6.602, 12.107], [5.552, 13.456, 7.627], [2.291, 6.437, 3.241], [9.798, 7.144, 11.861], [12.461, 10.335, 6.322], [9.402, 1.995, 2.619], [8.709, 4.292, 5.345], [2.051, 7.754, 11.002], [5.922, 10.419, 11.223], [10.041, 11.56, 12.439], [13.85, 0.335, 12.328], [8.905, 13.897, 6.168], [11.036, 7.271, 7.065], [4.619, 1.302, 11.596], [5.789, 6.138, 2.582], [7.865, 0.434, 10.641], [3.344, 4.629, 9.422], [12.917, 3.085, 9.046], [10.749, 12.119, 2.908], [13.482, 5.566, 0.099], [3.806, 0.227, 4.164], [12.671, 5.442, 10.425], [0.511, 1.666, 1.731], [1.003, 5.557, 6.777], [7.135, 13.316, 0.792], [11.765, 13.635, 8.881], [7.605, 9.558, 0.701], [7.87, 3.432, 13.32], [7.79, 10.525, 6.249], [4.619, 9.08, 8.388], [11.442, 1.683, 12.672], [12.616, 8.484, 3.258], [2.158, 11.884, 10.705], [12.028, 9.356, 0.7], [9.494, 3.23, 9.151], [7.176, 6.511, 8.678], [13.148, 0.713, 5.543]]}}, "structure_relaxed_by_dft": {"cubic_cell_side_angstrom": 13.941, "positions_angstrom": {"Ge": [[10.433, 13.658, 11.172], [7.526, 7.32, 13.311], [11.463, 3.682, 1.553], [7.717, 5.431, 0.847], [10.582, 0.329, 4.349], [2.105, 7.779, 5.409], [11.406, 10.946, 8.645], [7.132, 4.562, 10.889], [0.948, 2.157, 10.466], [11.173, 7.18, 0.096], [9.636, 13.76, 0.937], [7.354, 12.426, 12.514], [8.26, 2.376, 7.159], [13.432, 6.755, 8.065], [2.921, 0.974, 1.787], [3.335, 10.052, 12.05], [5.662, 1.992, 3.895], [5.378, 3.063, 9.869], [3.775, 13.709, 9.44], [2.193, 10.36, 8.225], [5.851, 2.144, 7.62], [0.902, 2.574, 4.205], [13.889, 6.277, 2.525], [6.464, 8.485, 3.015], [2.959, 10.9, 2.082], [0.624, 8.67, 9.154], [13.883, 12.184, 5.185], [9.465, 5.449, 7.888]], "Te": [[9.951, 5.967, 2.141], [8.204, 8.126, 4.985], [4.463, 7.162, 6.635], [2.203, 4.047, 11.734], [4.642, 10.183, 3.972], [8.807, 10.428, 8.696], [1.947, 1.187, 8.284], [0.546, 11.96, 2.624], [2.718, 8.862, 0.456], [12.663, 9.688, 10.599], [2.315, 11.965, 6.207], [4.614, 2.898, 1.539], [12.679, 4.353, 3.948], [4.6, 3.627, 5.936], [3.182, 12.779, 0.234], [5.49, 6.561, 11.932], [5.574, 13.429, 7.552], [2.502, 6.468, 2.986], [9.708, 7.128, 11.874], [12.341, 10.263, 6.296], [9.48, 2.055, 2.712], [8.924, 4.29, 5.588], [2.3, 7.793, 10.958], [5.847, 10.652, 11.186], [9.834, 11.406, 12.389], [0.178, 0.497, 12.337], [8.958, 0.001, 6.368], [11.142, 7.339, 6.964], [4.69, 1.113, 11.504], [6.017, 5.874, 2.779], [7.965, 0.556, 10.892], [3.441, 4.728, 9.363], [12.884, 3.065, 9.056], [10.59, 12.116, 2.963], [13.441, 5.843, 13.903], [3.537, 0.288, 4.174], [12.652, 5.514, 10.233], [0.533, 2.014, 1.649], [1.026, 5.467, 6.495], [6.956, 13.17, 1.017], [11.987, 13.446, 9.104], [7.328, 9.492, 0.758], [7.775, 3.255, 13.361], [8.313, 10.723, 6.029], [4.723, 9.616, 7.964], [11.619, 1.55, 12.648], [12.649, 8.462, 3.307], [2.065, 11.898, 10.469], [11.949, 9.531, 0.882], [9.398, 3.181, 9.42], [7.466, 6.578, 9.099], [12.979, 0.8, 5.472]]}}, "run_times": ["a learned potential's quench at 0.5 K/ps in LAMMPS, 4 melts to a run, 4 runs (400 atoms): 8,235 to 8,258 s each on 4 vCPUs (AMD EPYC).", "a learned potential's quench of 6 small cells in LAMMPS (80 atoms): 218 s on 4 vCPUs (AMD EPYC).", "r²SCAN-D3 relaxation, 6 runs (80 atoms): 145 to 520 s each on 16 vCPUs (AMD EPYC, Intel Xeon).", "r²SCAN-D3 single point, 6 runs (80 atoms): 10 to 17 s each on 16 vCPUs (AMD EPYC).", "HSE06 single point, 6 runs (80 atoms): 27 to 56 s each on 16 vCPUs (AMD EPYC)."]}